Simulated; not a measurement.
{"formula": "CaTa2F11", "space_group": "Ibam", "property": "Bader charges", "method": {"name": "r²SCAN, with Bader's analysis of the density", "program": "our DFT code", "known_error": "In our tests on over 100 crystals, our DFT code's and VASP's mean charges of an element differed by 0.01 e in the median, and by about 0.3 e at most, in perchlorates, where our DFT code's match a calculation with all the electrons."}, "notes": ["A Bader charge is not an oxidation state: in a salt it's usually smaller, and in an alloy it also counts how the atoms share the space.", "Our own script averages the atoms' charges, and gives any maximum of the density on a bond between two like atoms of a non-metal or metalloid to those atoms.", "Electrons between the atoms, as in an electride, count as an atom's unless the density has a maximum there.", "The values leave out spin–orbit coupling.", "The remaining notes are on the crystal's structure and ground state.", "Without a U, r²SCAN can turn an insulating oxide or halide with moments into a metal.", "r²SCAN can give a metal moments that are too large, or that the real one lacks, and can choose the wrong order."], "caution": "The crystal's structure or ground state is in some doubt; see the notes after the results.", "values": {"mean_charges_e": {"Ca": 1.75, "Ta": 3.1, "F": -0.72}, "mean_basin_volumes_Å3": {"Ca": 11.4, "Ta": 9.6, "F": 14.3}}, "structure": {"cell": {"a": 7.634, "b": 9.83, "c": 10.589}, "sites": [["Ca", "4a", 0, 0, 0.25], ["Ta", "8j", 0.135, 0.3192, 0], ["F", "4d", 0.5, 0, 0], ["F", "8j", 0.133, 0.7166, 0], ["F", "16k", 0.098, 0.1866, 0.1338], ["F", "16k", 0.2403, 0.0753, 0.3731]], "relaxed_in": "r²SCAN", "starting_structure": "a guess, made by putting other elements into a known structure and scaling its cell"}, "ground_state": {"method": "r²SCAN", "program": "our DFT code", "energy_above_hull_meV_per_atom": 47, "magnetic_order": "ferromagnetic", "kind_of_order_is_decided_in_this_method": false}, "notes_on_the_results": {"notes": ["The basins leave out 6% of the cell, where the density is under 0.001 electrons per bohr³.", "The remaining notes are on the crystal's structure and ground state.", "The magnetic order is undecided, since the lowest states are too close to rank with confidence."]}, "run_times": {"this_property": ["Our DFT code, r²SCAN single point with Bader charges (28 atoms, 256 k-points, spin-polarised): 51 s on 16 vCPUs (AMD EPYC)."]}}